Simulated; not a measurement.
{"property": "local vibrational modes of a defect", "host": "4H-SiC", "formula": "SiC", "defect": "Mg on a site of Si paired with O on a site of C", "symbol": "Mg_Si–O_C", "charge": "-1", "space_group_of_the_host": "P6_3mc", "series": ["Local modes of O on a site of C paired with another defect, in 4H-SiC", "Local modes of Mg_Si–O_C in 4H-SiC, by charge", "Local modes of Mg_Si–O_C(-1) across hosts"], "method": "Every value is calculated by DFT, and not measured, in the plane-wave PAW program VASP 6.6.1, and is in the meta-GGA r²SCAN unless it's under another method's name. The cell has 96 sites, on the lattice of r²SCAN in our DFT code, with one mean-value k-point, a cutoff of 500 eV and the PAW files C_GW_new, Mg, O_GW_new and Si. Its charge has a uniform background, and its forces no correction for that. Each run began with a rough one in PBEsol, from neutral atoms, whose mismatch in charge can set off a BRMIX warning there. The form and spin that it starts from were the lowest at this charge in HSE06, in a search of many sites, shapes and spins in our DFT code, on an earlier build, in which this charge is stable for some Fermi levels. That leaves out states whose carrier spreads into the host's bands. Such a search misses a lower form in about 4% of cases. r²SCAN relaxed that start, and moved the light atom (O#1) by ±0.02 Å along three axes. The other force constants began as the perfect supercell's in r²SCAN, with guessed springs for new bonds. Those that a local mode needs were then calculated, by further moves along it, until at least 95% of it lay along calculated moves. That analysis is by our own code. To compare methods, the screened hybrid HSE06 and the GGAs PBEsol and RPBE were each set to relax the defect in that cell, and to move it there along the highest of those modes, up to three (only the highest of a degenerate set), allowing for a small change in their shape. All keep that one lattice. Each method's own would change its values. There is no dispersion term, spin–orbit coupling, temperature or zero-point expansion of the lattice.", "lab_check": "For modes of heavier atoms, r²SCAN passed a check against 45 measured lines in semiconductors, with none in an oxide. It found no mode for one. Its harmonic values of the rest were 2.0% off on average and 9% at worst, and its changes between defects in one host were 8% off, with the right sign in 269 of the 270 that were over 3%. HSE06 was about 2% off, and PBEsol and RPBE 3 to 4% too low. Over both H and heavier atoms, 45 isotope shifts were 4.6% off. Most of the measured lines were read in abstracts, reviews and tables, and no mode in a gap of the host's bands was among them.", "known_error": "In 95 defects in oxides, nitrides and other crystals with wide gaps, a cell of about twice this size changed local modes by 0.5% on average and 2.6% at most, but for one that relaxed otherwise. A 2×2×2 k-mesh changed those of about 120 defects by 0.2% on average and 3% at most. Harder PAW files at 950 eV changed 115 defects' modes by 0.5% on average and 7% at most. Moving every atom changed three defects' by at most 0.2%. A mode near a band's edge can count as local in one cell and not in another, and one can be missed if it's weakly localised, above all in a gap, or if it lies mostly on a displaced neighbour. Under 1,000 cm⁻¹ HSE06's values, which come from its forces, are now and then rough. ", "definitions": "A local mode here lies outside the perfect crystal's phonon bands (over 1% above their top, or in a gap and 2.5% clear of them), and has at least 30% of its kinetic energy on the light atoms and their neighbours. The defect's other atoms may have modes of their own, which are given apart, and only where they were calculated and lie over 2% above the bands. The point group is that of the atoms within about 3 Å of the defect, to 0.05 Å. Modes that it makes degenerate are given as one, at their mean, since the cell's shape and its k-points can split them, and can lower the point group too. Wavenumbers are harmonic unless they're called anharmonic, and are for each element's commonest isotope. Whether a mode shows in infrared absorption or Raman scattering isn't calculated. A light atom's force constants and own wavenumbers are with every other atom held, along its three principal axes, and aren't lines of a spectrum. Its quartiles are those of the wavenumbers among which its kinetic energy along that axis is shared once all atoms move. Inside the host's bands these are rough, since they rest mostly on the perfect crystal's force constants, and are no sharp lines. A small v is a vacancy.", "notes": ["In the search this charge was stable over less than 0.15 eV of Fermi levels in HSE06, so it may not occur in equilibrium."], "structure_in_r²SCAN": {"shape": "One Mg lies on a 4-fold site of Si, with 1 O at 2.03 Å and 3 C at 2.07 to 2.09 Å. One O lies 0.33 Å from a 4-fold site of C, with 2 Si at 1.75 to 1.76 Å and 1 Mg at 2.03 Å. Those two atoms are 2.03 Å apart.", "point_group": "Cs", "atoms_Å": {"O#1": "0.000 0.000 0.000", "Si#2": "-1.548 -0.679 0.465", "Si#3": "1.550 -0.679 0.466", "Mg#4": "-0.001 2.001 0.359", "Si#5": "-0.002 0.276 -2.574"}, "largest_force_left_eV/Å": 0.007}, "electrons_in_r²SCAN": {"net_spin_μB": 1, "moments_in_the_atoms'_spheres_μB": {"Si#5": 0.18}, "least_gap_within_one_spin_at_the_k_point_eV": 1.16, "energies_of_other_net_spins_above_it_unrelaxed_eV": {"3 μB": 2.87}}, "top_of_the_host's_phonon_bands_in_r²SCAN": "956 cm⁻¹, from the force constants of a perfect cell of 160 sites. Those lack the long-range field of the longest longitudinal optical waves, which may lie higher, or in a gap. Without that field a gap among the optical bands can also close, and a mode in it then isn't listed.", "local_modes": [{"r²SCAN_wavenumber_cm⁻¹": 657, "degeneracy": 1, "lies": "in the gap between the host's phonon bands, from 627 to 740 cm⁻¹", "shares_of_its_kinetic_energy": {"O#1": 0.62, "Si#2": 0.13, "Si#3": 0.11}, "moves_for_a_longest_of_1": {"O#1": "1.00 0.02 -0.01", "Si#2": "-0.31 -0.13 0.08", "Si#3": "-0.29 0.11 -0.08"}, "changes_of_bonds_with_those_moves": {"O#1–Si#2": 1.24, "O#1–Si#3": -1.2}, "direction_of_O#1's_move": "90° from the c axis", "isotopes_in_r²SCAN": [{"change": "¹⁸O in place of ¹⁶O at O#1", "no_value": "It then mixes with other modes, or no longer counts as local."}], "by_method_cm⁻¹": {"r²SCAN": 657, "HSE06": 667, "PBEsol": 618, "RPBE": 621}, "methods'_range_as_%_of_their_mean": 7.7}], "light_atoms_in_r²SCAN": [{"atom": "O#1", "neighbours_Å": {"Si#2": 1.754, "Si#3": 1.755, "Mg#4": 2.033}, "principal_axes": [{"axis": "-1.00 -0.01 0.00", "force_constant_eV/Å²": 22.1, "own_wavenumber_cm⁻¹": 613, "quartiles_cm⁻¹": [580, 660, 660]}, {"axis": "-0.01 0.99 -0.12", "force_constant_eV/Å²": 15.5, "own_wavenumber_cm⁻¹": 514, "quartiles_cm⁻¹": [410, 560, 590]}, {"axis": "0.00 0.12 0.99", "force_constant_eV/Å²": 7.73, "own_wavenumber_cm⁻¹": 363, "quartiles_cm⁻¹": [280, 350, 410]}]}], "bonds_by_method_Å": {"mean from O#1 to Si#2 and Si#3": {"r²SCAN": 1.755, "HSE06": 1.75, "PBEsol": 1.777, "RPBE": 1.777}}, "host_crystal": {"primitive_cell_Å": ["3.0779 0.0000 0.0000", "-1.5390 2.6655 0.0000", "0.0000 0.0000 10.0772"], "supercell_matrices": {"96 sites": [[4, 2, 0], [-2, 2, 0], [1, 2, 1]]}}, "run_times": ["r²SCAN relaxation, force constants and local modes, in VASP, in the small cell (96 atoms): 1,930 s on 16 vCPUs (AMD EPYC).", "HSE06 relaxation and displacements, in VASP, in the small cell (96 atoms): 1,129 s on 32 vCPUs (AMD EPYC).", "PBEsol relaxation and displacements, in VASP, in the small cell (96 atoms): 797 s on 16 vCPUs (AMD EPYC).", "RPBE relaxation and displacements, in VASP, in the small cell (96 atoms): 410 s on 16 vCPUs (Intel Xeon).", "r²SCAN single point at another spin, in VASP, in the small cell (96 atoms): 337 s on 16 vCPUs (AMD EPYC)."]}